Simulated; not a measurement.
{"material": "Pna2₁ CdP₂(100) on P-3m1 La₂O₃(01-11)", "family": "junctions of semiconductors and insulators", "design": {"substrate": "La2O3", "film": "CdP2", "fit": 1}, "method": "One abrupt interface between two stoichiometric slabs in vacuum, at 0 K, with the film strained to the substrate. Indices are on the axes of each space group's standard setting. Each crystal was relaxed beforehand in r²SCAN+rVV10 in VASP. The learned potential PET-MAD ranked its faces and endings, and with D3 chose the arrangement, and but for magnetic metals and some other magnets set the film's thinning and inner displacements and each slab's far face, which DFT holds as they are. r²SCAN+rVV10 in our DFT code (PAW, 480 eV, dipole correction) relaxed up to 6 Å on each side of the interface, and the same atoms of each slab alone, for up to three pairs of endings. The values are those of the pair with the highest work of separation less the cost of its two cuts, which is the potential's less what the bare slabs gain in DFT. Band edges are those of the unstrained bulk crystals in HSE06, plus any spin–orbit shift from r²SCAN in VASP, lined up by the atoms' potentials in each slab's middle, and followed to the interface along any field there.", "check_against_measurements": {"summary": "The valence offsets were compared with published measurements on 103 pairs, whatever face was measured, and the conduction offsets on 40, many of them derived from measured gaps. They were 0.91 and 0.93 eV off (root mean square). Half of the valence offsets were within 0.38 eV, but 19 missed by over 1 eV, and the worst by 3.9 eV. Sorted afterwards, those with a face that is said to be made neutral by a partly filled plane, or with a warning of a field, did no better than predicting no change, and those with a gap of over 6 eV were about 1.2 eV off. The work and the dipole are unchecked. About a fifth of the library was added after this comparison: most of its magnets, ordered alloys and semimetals, every crystal of over 24 atoms, and those with Pr, Nd or a noble gas.", "properties": {"valence offset": {"bar": "missed, with a mean error in a change of 0.92 eV, against a bar of 0.35 and 1.76 for predicting no change", "least_change_taken_as_resolved": "0.95 eV"}, "conduction offset": {"bar": "missed, with a mean error in a change of 0.70 eV, against a bar of 0.35 and 1.42 for predicting no change", "least_change_taken_as_resolved": "0.95 eV"}}}, "warnings": ["Nothing tests how far the two crystals would react in time, or whether this interface could be grown. Other faces, endings or oxygen contents can give very different values."], "substrate": {"formula": "La2O3", "space_group": "P-3m1", "lattice_lengths_A": [3.924, 3.924, 6.077], "face": "(01-11)", "cells_in_the_ending": 1, "outer_planes_before_relaxing": "O, LaO at 0.8 Å, La at 1.2 Å, O at 1.9 Å", "on_the_relaxed_bare_face": "each element's outermost atom lies at a depth of 0.0 Å for O and 0.6 Å for La", "hse06_gap_eV": 5.27, "r2scan_rvv10_gap_without_spin_orbit_coupling_eV": 4.18, "spin_orbit_coupling_included": true, "bare_ionisation_energy_eV": 5.92, "bare_electron_affinity_eV": 0.65}, "film": {"formula": "CdP2", "space_group": "Pna2_1", "lattice_lengths_A": [9.919, 5.402, 5.17], "face": "(100)", "cells_in_the_ending": 1, "outer_planes_before_relaxing": "Cd, P at 0.3 Å, P₂ at 1.5 Å, P at 2.7 Å", "on_the_relaxed_bare_face": "each element's outermost atom lies at a depth of 0.0 Å for P and 0.3 Å for Cd", "note": "The lattice lengths are the unstrained crystal's, and the bare levels the strained film's.", "hse06_gap_eV": 2.12, "r2scan_rvv10_gap_without_spin_orbit_coupling_eV": 1.6, "spin_orbit_coupling_included": true, "bare_ionisation_energy_eV": 5.05, "bare_electron_affinity_eV": 2.93}, "fit": "3 cells of CdP₂(100) on 3 of La₂O₃(01-11), with [01-1] along [1-213], in 82.0 Å² and 177 atoms; the film is strained by +1.1% and −3.3% in the plane and +1.0% along its normal", "values": {"valence_offset_eV": 2.16, "conduction_offset_eV": -1.0, "work_of_separation_J_per_m2": 0.63, "shortest_distance_across_A": 2.26, "interface_dipole_eV": 1.29, "alignment": "straddling (type I), with the lower conduction edge in CdP₂ and the higher valence edge in CdP₂"}, "standard_errors": {}, "definitions": {"valence_offset_eV": "The film's valence edge less the substrate's.", "conduction_offset_eV": "The film's conduction edge less the substrate's.", "work_of_separation_J_per_m2": "The energy to part the interface into two relaxed slabs, with the film still strained.", "shortest_distance_across_A": "The shortest distance between an atom of the substrate and one of the film.", "interface_dipole_eV": "How far joining raises the film's levels against the substrate's, from where a common vacuum level puts them."}, "search": ["the learned potential PET-MAD, with D3's dispersion, relaxed 32 placings, and has a work of separation of 0.69 J/m² for this one", "La₂O₃ ends, before relaxing and in one cell of its face, in O, LaO at 0.8 Å, La at 1.2 Å, O at 1.9 Å", "CdP₂ ends, before relaxing and in one cell of its face, in Cd, P at 0.3 Å, P₂ at 1.5 Å, P at 2.7 Å"], "other_endings": [], "bonding": "shortest distance across 2.26 Å (Cd–O, the film's atom first); contacts within 1.17 times their covalent radii and 0.7 Å of both atoms' shortest: Cd–O 3.7 per nm² at 2.26–2.31 Å, P–La 3.7 per nm² at 3.17–3.49 Å", "structure": {"cell_A": [[-1.962, 6.963, 0.0], [-11.772, 0.0, 0.0], [0.0, 0.0, 53.76]], "symbols": "O La O La O O La O La O O La O La O O La O La O O La O La O O La O La O O La O La O O La O La O O La O La O O La O La O O La O La O O La O La O O La O La O O La O La O O La O La O O La O La O O La O La O O La O La O O La O La O O La O La O O La O La O Cd P P P P Cd Cd P P P P Cd Cd P P P P Cd Cd P P P P Cd Cd P P P P Cd Cd P P P P Cd Cd P P P P Cd Cd P P P P Cd Cd P P P P Cd Cd P P P P Cd Cd P P P P Cd Cd P P P P Cd", "substrate_atoms": 105, "positions_from_the_learned_potential_A": [[-5.89, 5.97, 7.3], [-3.93, 4.84, 7.89], [-5.88, 2.83, 8.31], [-3.93, 1.05, 8.45], [-7.85, 6.9, 9.09], [-3.92, 4.35, 10.16], [-5.89, 3.18, 10.78], [-3.93, 1.31, 10.99], [-3.92, 6.43, 11.37], [-5.88, 5.31, 12.01], [-5.89, 2.65, 13.11], [-3.92, 1.53, 13.78], [-3.92, 6.63, 14.04], [-5.89, 4.78, 14.3], [-3.92, 3.65, 14.97], [-3.92, 0.99, 16.08], [-3.92, 6.83, 16.74], [-5.89, 4.98, 17.0], [-3.92, 3.12, 17.26], [-5.89, 1.99, 17.93], [-3.92, 6.3, 19.04], [-5.89, 5.17, 19.71], [-3.92, 3.32, 19.97], [-5.89, 1.46, 20.23], [-3.92, 0.34, 20.9], [-5.89, 4.64, 22.02], [-3.93, 3.54, 22.67], [-5.94, 1.65, 23.01], [-5.91, 6.76, 23.2], [-3.88, 5.65, 23.89], [-4.06, 2.97, 24.92], [-5.92, 1.79, 25.57], [-8.02, 0.27, 25.61], [-4.01, 5.12, 26.16], [-5.79, 3.73, 26.96], [-1.96, 5.97, 7.3], [-11.78, 4.84, 7.89], [-1.96, 2.83, 8.31], [-11.77, 1.05, 8.45], [-3.92, 6.9, 9.09], [-11.77, 4.35, 10.16], [-1.96, 3.18, 10.78], [-11.77, 1.31, 10.99], [-11.77, 6.43, 11.37], [-1.96, 5.31, 12.01], [-1.96, 2.65, 13.11], [-11.77, 1.53, 13.78], [-11.77, 6.63, 14.04], [-1.96, 4.78, 14.3], [-11.77, 3.65, 14.97], [-11.77, 0.99, 16.08], [-11.77, 6.83, 16.74], [-1.96, 4.98, 17.0], [-11.77, 3.12, 17.26], [-1.96, 1.99, 17.93], [-11.77, 6.3, 19.04], [-1.96, 5.17, 19.71], [-11.77, 3.32, 19.97], [-1.96, 1.46, 20.23], [-11.77, 0.34, 20.9], [-1.96, 4.67, 22.01], [-11.75, 3.52, 22.68], [-1.91, 1.73, 23.08], [-1.95, 6.78, 23.16], [-11.82, 5.64, 23.84], [-11.63, 3.03, 24.99], [-1.93, 2.01, 25.53], [-3.94, 0.01, 25.57], [-11.75, 5.23, 26.1], [-2.03, 4.16, 26.18], [-9.81, 5.97, 7.3], [-7.85, 4.84, 7.89], [-9.81, 2.83, 8.31], [-7.85, 1.05, 8.45], [-11.77, 6.9, 9.09], [-7.85, 4.35, 10.16], [-9.81, 3.18, 10.78], [-7.85, 1.31, 10.99], [-7.85, 6.43, 11.37], [-9.81, 5.31, 12.01], [-9.81, 2.65, 13.11], [-7.85, 1.53, 13.78], [-7.85, 6.63, 14.04], [-9.81, 4.78, 14.3], [-7.85, 3.65, 14.97], [-7.85, 0.99, 16.08], [-7.85, 6.83, 16.74], [-9.81, 4.98, 17.0], [-7.85, 3.12, 17.26], [-9.81, 1.99, 17.93], [-7.85, 6.3, 19.04], [-9.81, 5.17, 19.71], [-7.85, 3.32, 19.97], [-9.81, 1.46, 20.23], [-7.85, 0.34, 20.9], [-9.81, 4.65, 22.01], [-7.87, 3.52, 22.69], [-9.79, 1.68, 22.95], [-9.83, 6.79, 23.2], [-7.86, 5.62, 23.91], [-7.78, 3.1, 25.02], [-9.71, 2.01, 25.81], [-11.73, 0.32, 26.23], [-7.62, 5.13, 26.18], [-9.72, 4.3, 26.77], [-8.27, 1.16, 46.18], [-9.56, 5.68, 46.46], [-11.17, 5.02, 45.15], [-10.51, 1.34, 45.02], [-12.2, 6.48, 43.88], [-2.87, 5.72, 43.5], [-11.06, 6.88, 41.67], [-6.64, 0.69, 41.29], [-11.38, 4.82, 40.14], [-10.25, 1.5, 40.03], [-1.45, 4.72, 38.91], [-0.18, 0.2, 38.56], [-8.36, 1.35, 36.62], [-9.62, 5.88, 36.27], [-11.23, 4.98, 35.15], [-10.4, 1.34, 35.05], [-12.2, 6.49, 33.89], [-2.88, 5.71, 33.51], [-11.01, 6.87, 31.73], [-6.62, 0.61, 31.34], [-11.5, 4.75, 30.41], [-10.22, 1.42, 30.03], [-1.28, 4.52, 28.9], [-0.04, 0.1, 28.49], [-5.65, 5.8, 46.18], [-4.98, 3.35, 46.46], [-6.59, 2.7, 45.15], [-7.89, 5.98, 45.02], [-7.63, 4.16, 43.88], [-10.06, 3.4, 43.5], [-6.48, 4.56, 41.67], [-4.03, 5.34, 41.29], [-6.8, 2.5, 40.14], [-7.63, 6.15, 40.03], [-8.64, 2.4, 38.91], [-9.34, 4.84, 38.56], [-5.74, 6.0, 36.62], [-5.05, 3.56, 36.27], [-6.66, 2.66, 35.15], [-7.79, 5.98, 35.05], [-7.62, 4.17, 33.89], [-10.08, 3.39, 33.51], [-6.4, 4.66, 31.69], [-3.98, 5.47, 31.19], [-6.91, 2.48, 30.35], [-7.6, 6.17, 29.95], [-8.53, 2.22, 28.92], [-9.43, 4.62, 28.99], [-1.07, 3.48, 46.18], [-0.4, 1.03, 46.46], [-2.01, 0.38, 45.15], [-3.31, 3.66, 45.02], [-3.05, 1.84, 43.88], [-5.48, 1.07, 43.5], [-1.91, 2.24, 41.67], [-11.22, 3.02, 41.29], [-2.23, 0.18, 40.14], [-3.06, 3.83, 40.03], [-4.06, 0.08, 38.91], [-4.76, 2.52, 38.56], [-1.16, 3.68, 36.62], [-0.47, 1.24, 36.27], [-2.08, 0.34, 35.15], [-3.21, 3.66, 35.05], [-3.04, 1.85, 33.89], [-5.5, 1.07, 33.51], [-2.0, 2.18, 31.6], [-11.27, 2.84, 31.37], [-2.26, 0.25, 29.9], [-3.05, 3.89, 29.98], [-4.14, 0.1, 28.66], [-4.94, 2.66, 28.78]], "relaxed_positions_A": [[-5.89, 5.97, 7.3], [-3.93, 4.84, 7.89], [-5.88, 2.83, 8.31], [-3.93, 1.05, 8.45], [-7.85, 6.9, 9.09], [-3.92, 4.35, 10.16], [-5.89, 3.18, 10.78], [-3.93, 1.31, 10.99], [-3.92, 6.43, 11.37], [-5.88, 5.31, 12.01], [-5.89, 2.65, 13.11], [-3.92, 1.53, 13.78], [-3.92, 6.63, 14.04], [-5.89, 4.78, 14.3], [-3.92, 3.65, 14.97], [-3.92, 0.99, 16.08], [-3.92, 6.83, 16.74], [-5.89, 4.98, 17.0], [-3.92, 3.12, 17.26], [-5.89, 1.99, 17.93], [-3.92, 6.3, 19.04], [-5.89, 5.17, 19.71], [-3.92, 3.32, 19.97], [-5.89, 1.46, 20.23], [-3.92, 0.34, 20.9], [-5.89, 4.6, 22.01], [-3.92, 3.51, 22.68], [-5.95, 1.63, 23.01], [-5.89, 6.73, 23.21], [-3.87, 5.62, 23.88], [-4.05, 2.93, 24.91], [-5.92, 1.75, 25.6], [-7.96, 0.21, 25.65], [-3.99, 5.07, 26.16], [-5.79, 3.71, 26.97], [-1.96, 5.97, 7.3], [-11.78, 4.84, 7.89], [-1.96, 2.83, 8.31], [-11.77, 1.05, 8.45], [-3.92, 6.9, 9.09], [-11.77, 4.35, 10.16], [-1.96, 3.18, 10.78], [-11.77, 1.31, 10.99], [-11.77, 6.43, 11.37], [-1.96, 5.31, 12.01], [-1.96, 2.65, 13.11], [-11.77, 1.53, 13.78], [-11.77, 6.63, 14.04], [-1.96, 4.78, 14.3], [-11.77, 3.65, 14.97], [-11.77, 0.99, 16.08], [-11.77, 6.83, 16.74], [-1.96, 4.98, 17.0], [-11.77, 3.12, 17.26], [-1.96, 1.99, 17.93], [-11.77, 6.3, 19.04], [-1.96, 5.17, 19.71], [-11.77, 3.32, 19.97], [-1.96, 1.46, 20.23], [-11.77, 0.34, 20.9], [-1.95, 4.63, 22.0], [-11.75, 3.49, 22.71], [-1.91, 1.69, 23.06], [-1.93, 6.76, 23.18], [-11.82, 5.6, 23.89], [-11.63, 2.94, 25.01], [-1.96, 1.9, 25.56], [-3.87, 0.0, 25.59], [-11.78, 5.14, 26.16], [-2.03, 4.03, 26.29], [-9.81, 5.97, 7.3], [-7.85, 4.84, 7.89], [-9.81, 2.83, 8.31], [-7.85, 1.05, 8.45], [-11.77, 6.9, 9.09], [-7.85, 4.35, 10.16], [-9.81, 3.18, 10.78], [-7.85, 1.31, 10.99], [-7.85, 6.43, 11.37], [-9.81, 5.31, 12.01], [-9.81, 2.65, 13.11], [-7.85, 1.53, 13.78], [-7.85, 6.63, 14.04], [-9.81, 4.78, 14.3], [-7.85, 3.65, 14.97], [-7.85, 0.99, 16.08], [-7.85, 6.83, 16.74], [-9.81, 4.98, 17.0], [-7.85, 3.12, 17.26], [-9.81, 1.99, 17.93], [-7.85, 6.3, 19.04], [-9.81, 5.17, 19.71], [-7.85, 3.32, 19.97], [-9.81, 1.46, 20.23], [-7.85, 0.34, 20.9], [-9.81, 4.61, 22.01], [-7.86, 3.49, 22.71], [-9.79, 1.63, 22.96], [-9.83, 6.76, 23.22], [-7.85, 5.6, 23.93], [-7.8, 3.05, 25.05], [-9.72, 1.94, 25.85], [-11.77, 0.19, 26.22], [-7.66, 5.1, 26.2], [-9.74, 4.23, 26.81], [-8.28, 1.16, 46.26], [-9.57, 5.68, 46.54], [-11.18, 5.02, 45.24], [-10.52, 1.34, 45.1], [-12.22, 6.49, 43.96], [-2.88, 5.72, 43.58], [-11.08, 6.88, 41.75], [-6.66, 0.7, 41.38], [-11.4, 4.82, 40.22], [-10.26, 1.51, 40.12], [-1.46, 4.73, 39.0], [-0.19, 0.2, 38.64], [-8.37, 1.36, 36.71], [-9.64, 5.88, 36.35], [-11.25, 4.98, 35.23], [-10.42, 1.34, 35.13], [-12.22, 6.5, 33.97], [-2.9, 5.71, 33.59], [-11.02, 6.87, 31.81], [-6.64, 0.62, 31.41], [-11.49, 4.74, 30.47], [-10.28, 1.38, 30.09], [-1.29, 4.5, 28.99], [-0.08, 0.05, 28.52], [-5.66, 5.8, 46.26], [-5.0, 3.36, 46.54], [-6.6, 2.7, 45.24], [-7.91, 5.98, 45.1], [-7.64, 4.17, 43.96], [-10.08, 3.4, 43.58], [-6.5, 4.56, 41.75], [-4.04, 5.34, 41.38], [-6.82, 2.5, 40.22], [-7.65, 6.15, 40.12], [-8.66, 2.4, 39.0], [-9.35, 4.85, 38.64], [-5.76, 6.0, 36.71], [-5.06, 3.56, 36.35], [-6.67, 2.66, 35.23], [-7.8, 5.98, 35.13], [-7.64, 4.17, 33.97], [-10.09, 3.39, 33.59], [-6.45, 4.65, 31.74], [-4.02, 5.49, 31.25], [-6.94, 2.47, 30.37], [-7.66, 6.16, 30.02], [-8.59, 2.15, 28.97], [-9.44, 4.58, 29.02], [-1.09, 3.48, 46.26], [-0.42, 1.03, 46.54], [-2.03, 0.38, 45.24], [-3.33, 3.66, 45.1], [-3.06, 1.84, 43.96], [-5.5, 1.08, 43.58], [-1.92, 2.24, 41.75], [-11.24, 3.02, 41.38], [-2.24, 0.18, 40.22], [-3.07, 3.83, 40.12], [-4.08, 0.08, 39.0], [-4.77, 2.52, 38.64], [-1.18, 3.68, 36.71], [-0.48, 1.24, 36.35], [-2.09, 0.34, 35.23], [-3.22, 3.66, 35.13], [-3.06, 1.85, 33.97], [-5.51, 1.07, 33.59], [-2.0, 2.17, 31.67], [-11.27, 2.82, 31.44], [-2.31, 0.25, 29.92], [-3.08, 3.88, 30.07], [-4.21, 0.05, 28.71], [-4.94, 2.65, 28.8]], "largest_force_eV_per_A": 0.045}, "run_times": ["structure search with the learned potential PET-MAD and D3 (177 atoms): 311 s on 16 vCPUs (AMD EPYC).", "r²SCAN+rVV10 potentials and edges of a bulk crystal in our DFT code, 2 runs (5 to 12 atoms): 6 to 7 s each on 16 vCPUs (AMD EPYC).", "HSE06 band edges of a bulk crystal in our DFT code, 2 runs (5 to 12 atoms): 7 to 13 s each on 16 vCPUs (AMD EPYC).", "r²SCAN+rVV10 relaxation of a slab in our DFT code, 3 runs (72 to 177 atoms): 87 to 460 s each on 16 vCPUs (AMD EPYC, Intel Xeon).", "r²SCAN+rVV10 single point of a slab in our DFT code, 3 runs (72 to 177 atoms): 33 to 226 s each on 16 vCPUs (AMD EPYC, Intel Xeon)."]}